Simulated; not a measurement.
{"formula": "Sc2NiSn2", "space_group": "C2/m", "property": "orbital make-up of the electronic states", "method": {"name": "r²SCAN, with Löwdin's projections of the states", "program": "our DFT code", "known_error": "In our tests on 61 crystals, our DFT code and VASP agreed within 0.05 eV on a centre and 1 point on a share nine times in ten, but another choice of orbitals often changes a share by 10 to 60% of itself, and typically moves a centre by 0.1 eV, or by 0.3 for an early metal's d and 0.7 for a metal's p."}, "notes": ["Our DFT code projects the states on free atoms' orbitals, made orthogonal by Löwdin's method, and our own script averages over energy, so counts and shares are approximate.", "A shell's centre is the mean energy of the middle 80% of its filled states, over all its element's atoms, and its marks are the means around their 10% and 90% points. Its count includes its share of the bonds, so a formally empty shell has one too.", "Energies are from the Fermi level, and states are counted down to −12 eV, or −17 for Sc 3d, Sn 5s and Sn 5p. A shell may have gaps between its marks, so its centre is a mean and needn't be a level. Weight in a distant band can pull a mark far out, and the centre too.", "Densities of states are of both spins, and are converged to about 5%, except beside narrow peaks and in dips. Those at the Fermi level are averaged over about 0.1 eV, so beside a steep edge they take in its tail.", "The rest of the states lies in shells that aren't named, such as most elements' outer s, or in no orbital, as between the atoms. Most metals' empty p shells aren't projected on, so their neighbours' counts and shares take in part of that weight.", "The d shell of Sc is wide enough to take in part of the neighbours' states, so its weight in the filled states and at the Fermi level can be too high.", "These states are calculated without spin–orbit coupling, which would split Sn 5p."], "structure": {"cell": {"a": 10.362, "b": 4.235, "c": 10.354, "beta": 116.04}, "sites": [["Sc", "4i", -0.0002, 0, 0.1691], ["Sc", "4i", 0.1784, 0, 0.6207], ["Ni", "4i", 0.2896, 0, 0.1716], ["Sn", "4i", 0.3407, 0, 0.9394], ["Sn", "4i", 0.4614, 0, 0.6188]], "relaxed_in": "r²SCAN", "starting_structure": "a guess, made by putting other elements into a known structure and scaling its cell"}, "values": {"filled_shells": {"Sc 3d": {"electrons_per_atom": 1.9, "centre_eV": -1.83, "lower_mark_eV": -5.5, "upper_mark_eV": -0.2}, "Ni 3d": {"electrons_per_atom": 8.9, "centre_eV": -2.06, "lower_mark_eV": -3.1, "upper_mark_eV": -1.2}, "Sn 5s": {"electrons_per_atom": 1.4, "centre_eV": -8.0, "lower_mark_eV": -9.8, "upper_mark_eV": -4.2}, "Sn 5p": {"electrons_per_atom": 3.2, "centre_eV": -2.99, "lower_mark_eV": -5.9, "upper_mark_eV": -1.0}}, "states_at_the_fermi_level_per_eV_per_atom": 0.77, "mean_states_per_eV_per_atom_in_ranges_from_the_fermi_level": {"−1.5 to 0 eV": 0.62, "−0.3 to 0 eV": 0.55, "0 to 0.3 eV": 0.91, "0 to 1.5 eV": 0.7}, "shares_at_the_fermi_level_percent": {"Sc 3d": 62, "Sn 5p": 15, "Ni 3d": 14, "Sn 5s": 1, "the rest": 8}, "states_at_the_fermi_level_per_eV_per_atom_of_its_element": {"Sc 3d": 1.2, "Ni 3d": 0.54, "Sn 5s": 0.025, "Sn 5p": 0.28}}, "ground_state": {"method": "r²SCAN", "program": "our DFT code", "energy_above_hull_meV_per_atom": 43, "magnetic_order": "none"}, "notes_on_the_results": {"notes": ["Within 1.5 eV of the Fermi level the density of states, per eV and atom and averaged over about 0.1 eV, is highest (1.07) at the lower end of that range. Within 1.5 eV of the Fermi level it is lowest (0.44) at −0.75 eV."]}, "run_times": {"this_property": ["Our DFT code, r²SCAN single point with density of states (10 atoms, 9×9×9 k-mesh, 17×17×17 k-mesh for the density of states): 1.7 min on 16 vCPUs (AMD EPYC)."]}}